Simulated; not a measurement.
{"what": "One Ar atom of 15 eV hits bare monoclinic HfO₂(-111), along the normal, as an ion from a plasma would", "aimed_at": "a point 0.1 Å from the highest Hf atom", "series": "Other records change one of the energy, the projectile, the angle, the aim and the surface.", "method": "Born–Oppenheimer dynamics on r²SCAN forces from plane-wave PAW DFT in VASP, at a cutoff of 400 eV, with the PAW files O_GW_new, Hf_sv_GW and Ar_GW, the Γ point, Gaussian smearing of 0.08 eV and no dipole correction. Our script moved the atoms by velocity Verlet, with a varying time step. The slab was relaxed in r²SCAN, to forces of 0.03 eV/Å, and starts at rest, with no thermal or zero-point motion. The Ar arrives as a neutral atom with 15 eV far from the surface, and stands for an ion that has been neutralised on its way in. The atoms at the slab's back are on weak springs, with friction and a mass of at least 16 daltons, so that they take up the shock as a deep solid would. Atoms over 4.6 Å to the side of the first contact have a weaker friction, which takes up what would have spread sideways, unless the projectile has touched them or they're off their sites. Spin-polarised states are tried as atoms come loose. They're also tried every 70 steps while a bond is broken. If a trial's state is lower, and the atom or group that gains the moment is loose, that gets the difference back as motion, having been pulled back by too high a state. Otherwise the difference is lost. Whatever comes clear of the slab is taken out of the cell, and its energy is corrected for the rest of its way by calculating it and the slab apart. The run ends 60 fs after the last atom had 1 eV or was on its way out, or at a limit of time or steps. It goes on for up to 510 fs after the hardest collision while a halogen, or a projectile heavier than He, is driven in and most of the energy is potential, since it may then rebound. If a bond has changed, an atom other than H is over 2 Å from its place, or the slab has gained or lost an atom, it's then relaxed with its back held, which is a sudden quench.", "surface": "The slab was cut from the bulk crystal, with 3 trilayers, of which the lowest is held. Its back is bare and relaxed. For this impact it was thickened by 3.2 Å of its crystal. The cell is Hf₄₈O₉₆, over 131 Å², and 12.0 Å thick. Here only 27 atoms count as its back, and the rest are free.", "known_errors": "This is one trajectory, and no yield or mean. The first collision changes smoothly with the aim and the energy, but what leaves and what damage stays can change wholly with a shift of a few tenths of an Å, as a real surface's vibrations would bring. The surface is undamaged, where one under a plasma is soon disordered. The electrons stay in their ground state, so an ion's neutralisation energy and any heating of the electrons are left out. Along the part of its path that lies no more than 1 Å outside the slab, Lindhard and Scharff's formula puts the projectile's loss to them at 0.2 eV (1% of its energy), which is only a rough guide for so slow an atom, and ignores the slab's gap, which should lessen it. The usual cells' sizes and frictions were tested with the learned potential NEP89 and a ZBL repulsion, on 780 impacts of Ar at 25 to 75 eV on 13 surfaces, against cells of about 800 to 1,500 atoms, which for the amorphous ones were wider but no deeper. The projectile's fate was the same in 97%, and the energy that it kept differed by a mean 0.4% of the impact's. Where either cell lost an atom off its top, both lost as many in about 70%. The counts of broken bonds differed by 28% of their mean. This sort of impact hasn't been checked against measurements.", "depths": "Depths count down from the host's top, which is the highest atom of its own elements in the slab at rest, outside any loose molecule, and are negative above that. Bonds are judged by distance.", "first_atoms_near_the_line_of_flight_in_r²SCAN": [{"atom": "O", "depth_Å": 0.0, "off_the_line_by_Å": 1.69, "bonded_to": "2 Hf", "its_shortest_bond_Å": 1.97, "Bader_charge_e": -1.19}, {"atom": "Hf", "depth_Å": 0.9, "off_the_line_by_Å": 0.1, "bonded_to": "6 O", "its_shortest_bond_Å": 1.97, "Bader_charge_e": 2.62}, {"atom": "O", "depth_Å": 2.5, "off_the_line_by_Å": 1.15, "bonded_to": "3 Hf", "its_shortest_bond_Å": 2.0, "Bader_charge_e": -1.28}, {"atom": "O", "depth_Å": 2.18, "off_the_line_by_Å": 1.94, "bonded_to": "4 Hf", "its_shortest_bond_Å": 2.11, "Bader_charge_e": -1.36}], "outcome_in_r²SCAN": "The Ar is reflected, and keeps 7.28 eV (48.5% of its energy). Nothing else leaves within 154 fs. No bond is left broken or new.", "the_trajectory_in_r²SCAN": {"fs": 154, "steps": 68, "the_projectile's_greatest_depth_Å": -0.75, "its_closest_approaches_Å": {"Hf": 1.71, "O": 2.11}, "what_came_clear": [{"what": "Ar", "through": "the top", "clear_after_fs": 82, "kinetic_energy_far_away_eV": 7.28, "degrees_from_the_normal": 16, "turned_by_degrees": 164, "cost_of_the_rest_of_its_way_when_taken_out_eV": 0.02}], "greatest_kinetic_energy_of_one_of_the_slab's_atoms_eV": {"O": {"in_the_trajectory": 0.69, "from_a_head-on_collision_of_two_free_atoms": 12.25}, "Hf": {"in_the_trajectory": 5.85, "from_a_head-on_collision_of_two_free_atoms": 8.97}}, "where_the_energy_is_at_the_end_eV": {"the_motion_of_all_that_left": 7.28, "the_motion_of_all_that_stayed": 2.58, "potential_energy": 5.18, "taken_up_by_friction": 0.19, "lost_by_the_total's_error": -0.24}, "some_steps": {"columns": ["fs", "the projectile's depth, Å", "its kinetic energy, eV", "its nearest atom, Å", "the slab's kinetic energy, eV", "the potential energy, eV"], "rows": [[1.3, -3.54, 15.02, "O 3.92", 0.0, -0.02], [8.9, -2.89, 15.04, "O 3.35", 0.0, -0.04], [16.6, -2.24, 14.96, "O 2.81", 0.0, 0.05], [24.3, -1.59, 14.1, "O 2.35", 0.04, 0.86], [32.7, -0.96, 7.45, "Hf 1.87", 0.44, 7.08], [38.4, -0.75, 0.34, "Hf 1.71", 2.26, 12.52], [51.3, -1.22, 6.54, "Hf 2.48", 6.34, 2.22], [62.6, -1.85, 7.24, "O 2.93", 4.82, 3.07], [73.5, -2.47, 7.31, "O 3.55", 4.28, 3.54], [115.1, null, null, null, 2.29, 5.54]]}}, "the_hardest_collision": {"about": "The step with the greatest force on the projectile, before anything had left. Its potential energy counts from the slab at rest and the projectile far away, and is a single point in each method on r²SCAN's structures.", "fs": 38.4, "depth_Å": -0.75, "nearest_atom": "Hf", "distance_Å": 1.71, "r²SCAN_force_eV_per_Å": 44.5, "the_projectile's_kinetic_energy_eV": 0.34, "potential_energy_eV": {"r²SCAN": 12.52, "r²SCAN+rVV10": 12.35, "PBEsol": 11.97, "RPBE": 13.34}, "the_methods'_spread": "1.37 eV, which is 9% of the impact's energy"}, "starting_structure": {"about": "36 atoms at and beneath the first contact, relaxed in r²SCAN. All places are in Cartesian Å, with x and y from the aim, and z from the host's top. The line of flight crosses x = y = 0 at z = -0.90.", "cell": [[11.87, 0.0, 0.0], [-4.945, 11.033, 0.0], [0.0, 0.0, 26.0]], "r²SCAN_gap_on_these_k-points_eV": 4.42, "atoms": ["O 1.43 -0.90 0.00", "O -4.18 2.77 0.00", "O -1.24 1.86 -0.44", "O 4.37 -1.82 -0.44", "O -1.31 -1.90 -0.56", "O 4.96 1.78 -0.56", "O -0.65 5.46 -0.56", "Hf -0.09 -0.03 -0.90", "O 1.19 1.65 -0.96", "O -5.07 -2.03 -0.96", "O 1.32 -3.39 -1.17", "O -4.29 0.29 -1.17", "O 1.98 3.97 -1.17", "Hf -0.04 3.39 -1.18", "Hf -0.70 -3.96 -1.18", "Hf 2.52 -1.72 -1.43", "Hf -3.09 1.96 -1.43", "Hf -3.16 -1.50 -1.48", "Hf 3.10 2.18 -1.48", "O 3.52 0.17 -1.97", "O -2.08 3.85 -1.97", "O -2.74 -3.51 -1.97", "O -1.94 0.07 -2.18", "O 0.83 -0.79 -2.50", "O 0.01 3.03 -3.14", "O -0.65 -4.32 -3.14", "O 2.71 2.11 -3.54", "O -3.55 -1.57 -3.54", "O 2.85 -1.68 -3.76", "O -2.75 2.00 -3.76", "Hf 3.87 0.24 -4.08", "O -1.13 -1.82 -4.22", "Hf -2.24 0.02 -4.30", "Hf 0.82 -1.23 -4.49", "O -0.31 0.59 -4.62", "Hf 0.96 2.17 -4.77"]}, "run_times": ["r²SCAN relaxation in VASP (144 atoms): 2,528 s on 32 vCPUs (Intel Xeon).", "single points of a free atom or molecule in VASP, in several spin states (r²SCAN) (1 atoms): 32 s on 16 vCPUs (AMD EPYC).", "a leg of a r²SCAN trajectory in VASP, 2 runs (145 atoms): 2,147 to 7,206 s each on 32 vCPUs (Intel Xeon).", "single points in VASP (r²SCAN, r²SCAN+rVV10, PBEsol, RPBE), 2 runs (144 to 145 atoms): 507 to 798 s each on 32 vCPUs (Intel Xeon).", "single points of a free atom or molecule in VASP, in several spin states (r²SCAN, r²SCAN+rVV10, PBEsol, RPBE) (1 atoms): 54 s on 16 vCPUs (AMD EPYC).", "r²SCAN relaxation in VASP, after an impact (144 atoms): 3,189 s on 32 vCPUs (AMD EPYC).", "r²SCAN single point in VASP, with Bader's charges by critic2 (144 atoms): 340 s on 32 vCPUs (Intel Xeon)."]}